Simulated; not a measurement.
{"series": "Local modes of C_Si–O_C in 4H-SiC, by charge", "what_changes": "the charge", "about": "These values are gathered from the members' own records, and the series may have further members that aren't given here. A pair of members is compared in the methods that have both. The methods disagree on it if two put it in opposite orders, each by more than any stated margin, and it's otherwise too close to tell if one is within that margin. Signs are counted likewise. A percentage is null where the mean size is within the margin. Agreement between methods doesn't show that they're right.", "quantities": [{"quantity": "the harmonic wavenumber of the highest local vibrational mode of the defect's light atoms and their neighbours, in cm⁻¹", "methods_and_checks": ["Plane-wave PAW DFT in VASP, by finite displacements, in cells of 64 to 224 sites. Each method relaxes the defect itself, on one fixed lattice. A mode counts as local only outside the host's phonon bands, so a defect with none may still vibrate faster than one whose mode lies in a gap between them. Another method's value is for the mode that is highest in r²SCAN, though it may not be that method's own highest. It's r²SCAN's value times their ratio, which may be from a smaller cell or fewer k-points. A small v is a vacancy. For modes of heavier atoms, r²SCAN passed a check against 45 measured lines in semiconductors, with none in an oxide. It found no mode for one. Its harmonic values of the rest were 2.0% off on average and 9% at worst, and its changes between defects in one host were 8% off, with the right sign in 269 of the 270 that were over 3%. HSE06 was about 2% off, and PBEsol and RPBE 3 to 4% too low."], "members": [{"member": "0", "note": "In r²SCAN no such mode was found."}, {"member": "+1", "note": "In r²SCAN it lies in the gap between the host's phonon bands, from 627 to 740 cm⁻¹. It's mostly a motion of the atoms about the light ones.", "r²SCAN": 716.0, "HSE06": 722.0, "PBEsol": 707.0, "RPBE": 711.0}, {"member": "+2", "note": "In r²SCAN it lies 6% above the host's phonon bands. The light atom with the largest share is C (53%), which is nearest to C at 1.52 Å and C at 1.52 Å.", "r²SCAN": 1014.0, "HSE06": 1045.0, "PBEsol": 1032.0, "RPBE": 1022.0}], "agreement": {"margin": 10.0, "all methods": {"on_each_member's_sign": {"agree": 2, "disagree": 0}, "on_each_pair's_order": {"agree": 1, "disagree": 0}}, "HSE06 against r²SCAN": {"on_each_member's_sign": {"agree": 2, "disagree": 0}, "on_each_pair's_order": {"agree": 1, "disagree": 0}, "mean_difference": 18.5, "mean_absolute_difference_as_percent_of_the_mean_size": 2.1, "mean_absolute_difference_in_changes_between_members_as_percent_of_their_mean_size": 8.4}, "PBEsol against r²SCAN": {"on_each_member's_sign": {"agree": 2, "disagree": 0}, "on_each_pair's_order": {"agree": 1, "disagree": 0}, "mean_difference": 4.5, "mean_absolute_difference_as_percent_of_the_mean_size": 1.6, "mean_absolute_difference_in_changes_between_members_as_percent_of_their_mean_size": 9.1}, "RPBE against r²SCAN": {"on_each_member's_sign": {"agree": 2, "disagree": 0}, "on_each_pair's_order": {"agree": 1, "disagree": 0}, "mean_difference": 1.5, "mean_absolute_difference_as_percent_of_the_mean_size": 0.8, "mean_absolute_difference_in_changes_between_members_as_percent_of_their_mean_size": 4.4}}}]}